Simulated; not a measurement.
{"series": "Single impacts of Ar at 25 eV on α-cristobalite SiO₂(101) with 2.4 OSiMe₃ and 2.4 OH per nm², along the normal", "what_changes": "the aim", "about": "These values are gathered from the members' own records, and the series may have further members that aren't given here. A pair of members is compared in the methods that have both. The methods disagree on it if two put it in opposite orders, each by more than any stated margin, and it's otherwise too close to tell if one is within that margin. Signs are counted likewise. A percentage is null where the mean size is within the margin. Agreement between methods doesn't show that they're right.", "quantities": [{"quantity": "the share of its energy that the projectile takes away, in %", "methods_and_checks": ["Each value is from one trajectory of a neutral atom into a slab at rest, by Born–Oppenheimer dynamics in VASP in the functional that is named. It hasn't been checked against measurements. The periodic cells are small, which can change what leaves and the damage. Such cells were tested against much larger ones with Ar, on a learned potential. Where either cell lost an atom off its top, both lost as many in about 70%. The counts of broken bonds differed by 28% of their mean. Bonds are judged by distance."], "members": [{"member": "a point 0.1 Å from the highest Si atom", "note": "In r²SCAN: The Ar is reflected, and keeps 1.53 eV (6.1% of its energy). Knocked off the top: CH₃. Once relaxed, atoms of the slab that have moved by over 1 Å: 2 C and 14 H (the deepest began 2.0 Å beneath the host's top), of which 4 took a like atom's place (4 with no change of bonds, as when a group turns). The furthest move is 3.15 Å. Bonds between its remaining atoms that are broken: none. New ones: none. Its own record lists a doubt.", "r²SCAN": 6.1}, {"member": "point 1 of an evenly scattered sequence", "note": "In r²SCAN: The Ar is reflected, and keeps 1.12 eV (4.5% of its energy). Nothing else leaves within 445 fs. Once relaxed, atoms of the slab that have moved by over 1 Å: 2 Si, 9 C and 29 H (the deepest began 1.2 Å beneath the host's top), of which 9 took a like atom's place (8 with no change of bonds, as when a group turns). The furthest move is 5.49 Å. Bonds between its remaining atoms that are broken: none. New ones: none. Its own record lists a doubt.", "r²SCAN": 4.5}]}, {"quantity": "the projectile's greatest depth beneath the host's highest atom, in Å", "methods_and_checks": ["Each value is from one trajectory of a neutral atom into a slab at rest, by Born–Oppenheimer dynamics in VASP in the functional that is named. It hasn't been checked against measurements."], "members": [{"member": "a point 0.1 Å from the highest Si atom", "note": "Its own record lists a doubt.", "r²SCAN": -1.31}, {"member": "point 1 of an evenly scattered sequence", "note": "Its own record lists a doubt.", "r²SCAN": 2.99}]}, {"quantity": "the greatest kinetic energy of any of the slab's atoms, in eV", "methods_and_checks": ["Each value is from one trajectory of a neutral atom into a slab at rest, by Born–Oppenheimer dynamics in VASP in the functional that is named. It hasn't been checked against measurements."], "members": [{"member": "a point 0.1 Å from the highest Si atom", "note": "Its own record lists a doubt.", "r²SCAN": 4.5}, {"member": "point 1 of an evenly scattered sequence", "note": "Its own record lists a doubt.", "r²SCAN": 5.06}]}, {"quantity": "the potential energy at the step with the greatest force on the projectile, in eV", "methods_and_checks": ["Single points in VASP on structures from one r²SCAN trajectory for each member, counted from the slab at rest and the projectile far away. All the methods share those structures, and what an impact leaves is partly chance, so their agreement doesn't make a jump between members a trend. No such energy has been checked against a measurement."], "members": [{"member": "a point 0.1 Å from the highest Si atom", "note": "Its own record lists a doubt.", "r²SCAN": 13.3, "r²SCAN+rVV10": 13.14, "PBEsol": 12.57, "RPBE": 13.83, "HSE06": 13.35}, {"member": "point 1 of an evenly scattered sequence", "note": "Its own record lists a doubt.", "r²SCAN": 13.89, "r²SCAN+rVV10": 13.65, "PBEsol": 13.03, "RPBE": 14.63, "HSE06": 13.93}], "agreement": {"margin": 0.2, "all methods": {"on_each_member's_sign": {"agree": 2, "disagree": 0}, "on_each_pair's_order": {"agree": 1, "disagree": 0}}, "r²SCAN+rVV10 against r²SCAN": {"on_each_member's_sign": {"agree": 2, "disagree": 0}, "on_each_pair's_order": {"agree": 1, "disagree": 0}, "mean_difference": -0.2, "mean_absolute_difference_as_percent_of_the_mean_size": 1.5, "mean_absolute_difference_in_changes_between_members_as_percent_of_their_mean_size": 13.6}, "PBEsol against r²SCAN": {"on_each_member's_sign": {"agree": 2, "disagree": 0}, "on_each_pair's_order": {"agree": 1, "disagree": 0}, "mean_difference": -0.795, "mean_absolute_difference_as_percent_of_the_mean_size": 5.8, "mean_absolute_difference_in_changes_between_members_as_percent_of_their_mean_size": 22.0}, "RPBE against r²SCAN": {"on_each_member's_sign": {"agree": 2, "disagree": 0}, "on_each_pair's_order": {"agree": 1, "disagree": 0}, "mean_difference": 0.635, "mean_absolute_difference_as_percent_of_the_mean_size": 4.7, "mean_absolute_difference_in_changes_between_members_as_percent_of_their_mean_size": 35.6}, "HSE06 against r²SCAN": {"on_each_member's_sign": {"agree": 2, "disagree": 0}, "on_each_pair's_order": {"agree": 1, "disagree": 0}, "mean_difference": 0.045, "mean_absolute_difference_as_percent_of_the_mean_size": 0.3, "mean_absolute_difference_in_changes_between_members_as_percent_of_their_mean_size": 1.7}}}, {"quantity": "the lasting energy of the relaxed slab and of all that left it, in eV", "methods_and_checks": ["Single points in VASP on structures from one r²SCAN trajectory for each member, counted from the slab at rest and the projectile far away. All the methods share those structures, and what an impact leaves is partly chance, so their agreement doesn't make a jump between members a trend. No such energy has been checked against a measurement. The periodic cells are small, which can change what leaves and the damage. Such cells were tested against much larger ones with Ar, on a learned potential. Where either cell lost an atom off its top, both lost as many in about 70%. The counts of broken bonds differed by 28% of their mean. Bonds are judged by distance."], "members": [{"member": "a point 0.1 Å from the highest Si atom", "note": "Its own record lists a doubt.", "r²SCAN": 4.12, "r²SCAN+rVV10": 4.31, "PBEsol": 4.39, "RPBE": 3.53}, {"member": "point 1 of an evenly scattered sequence", "note": "Its own record lists a doubt.", "r²SCAN": 0.28, "r²SCAN+rVV10": 0.25, "PBEsol": 0.28, "RPBE": 0.42}], "agreement": {"margin": 0.3, "all methods": {"on_each_member's_sign": {"agree": 1, "disagree": 0, "too_close_to_tell": 1}, "on_each_pair's_order": {"agree": 1, "disagree": 0}}, "r²SCAN+rVV10 against r²SCAN": {"on_each_member's_sign": {"agree": 1, "disagree": 0, "too_close_to_tell": 1}, "on_each_pair's_order": {"agree": 1, "disagree": 0}, "mean_difference": 0.08, "mean_absolute_difference_as_percent_of_the_mean_size": 5.0, "mean_absolute_difference_in_changes_between_members_as_percent_of_their_mean_size": 5.7}, "PBEsol against r²SCAN": {"on_each_member's_sign": {"agree": 1, "disagree": 0, "too_close_to_tell": 1}, "on_each_pair's_order": {"agree": 1, "disagree": 0}, "mean_difference": 0.135, "mean_absolute_difference_as_percent_of_the_mean_size": 6.1, "mean_absolute_difference_in_changes_between_members_as_percent_of_their_mean_size": 7.0}, "RPBE against r²SCAN": {"on_each_member's_sign": {"agree": 1, "disagree": 0, "too_close_to_tell": 1}, "on_each_pair's_order": {"agree": 1, "disagree": 0}, "mean_difference": -0.225, "mean_absolute_difference_as_percent_of_the_mean_size": 16.6, "mean_absolute_difference_in_changes_between_members_as_percent_of_their_mean_size": 19.0}}}]}